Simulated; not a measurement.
{"material": "Pm-3m VIr₃(111) on P-3m1 PtS₂(0001)", "family": "metals on semiconductors and insulators", "design": {"substrate": "PtS2", "film": "VIr3", "fit": 1}, "method": "One abrupt interface between two stoichiometric slabs in vacuum, at 0 K, with the film strained to the substrate. Indices are on the axes of each space group's standard setting. Each crystal was relaxed beforehand in r²SCAN+rVV10 in VASP. The learned potential PET-MAD ranked its faces and endings, and with D3 chose the arrangement, and but for magnetic metals and some other magnets set the film's thinning and inner displacements and each slab's far face, which DFT holds as they are. r²SCAN+rVV10 in our DFT code (PAW, 480 eV, dipole correction) relaxed up to 6 Å on each side of the interface, and the same atoms of each slab alone, for up to three pairs of endings. The values are those of the pair with the highest work of separation less the cost of its two cuts, which is the potential's less what the bare slabs gain in DFT. Band edges are those of the unstrained bulk crystals in HSE06, plus any spin–orbit shift from r²SCAN in VASP, lined up by the atoms' potentials in each slab's middle, and followed to the interface along any field there.", "check_against_measurements": {"summary": "The barriers were compared with published measurements on 249 pairs, whatever face was measured and with a pair's two barriers related by its measured gap, and were 0.45 eV off for electrons and 0.53 for holes (root mean square), with the largest misses on wide gaps. Their differences between two substrates under one metal beat predicting none, though for electrons only narrowly without the gaps of over 5 eV, but those between two metals on one substrate didn't: they were 0.44 eV off against 0.38, though 70% of those measured at 0.2 eV or more had the right sign. The works were compared with those of 62 pairs, mostly from liquid drops on ceramics or glass and then raised by 28% (the median by which the solid metals' calculated surface energies exceed their liquids' measured surface tensions), and were 0.76 J/m² too high on average, most of all on nitrides, SiC and diamond, and their differences were worse than predicting none (1.04 against 0.54 J/m²). The dipole is unchecked. Where two metals' barriers were calculated to differ by 0.65 eV or more, the measured difference was typically a third of that, so a ranking of metals is the calculation's, and may not hold in real contacts. The 25 electron barriers that were calculated at 0.6 eV or less, with 1.5 eV or more for holes, were 0.5 eV too low on average. About a fifth of the library was added after this comparison: most of its magnets, ordered alloys and semimetals, every crystal of over 24 atoms, and those with Pr, Nd or a noble gas. Eleven electron barriers with those metals, seven of them Cr's, were then 0.77 eV off, or 0.43 without Cr on BN, which was 2.2 eV too low. Three more were stopped unfinished.", "properties": {"electron barrier": {"bar": "missed, with an error in a change of substrate of 0.63 eV, against a bar of 0.40 and 1.31 for predicting no change", "least_change_taken_as_resolved": "0.65 eV"}, "hole barrier": {"bar": "missed, with an error in a change of substrate of 0.80 eV, against a bar of 0.40 and 1.71 for predicting no change", "least_change_taken_as_resolved": "0.8 eV"}}, "failed": {"a barrier's change between two metals on one substrate": "an error of 0.44 eV, against a bar of 0.40 and 0.38 for predicting no change", "work of separation": "an error in a change of 1.04 J/m², against a bar of 0.45 and 0.54 for predicting no change"}}, "known_limit": "Against measurements of liquid metals on crystals with a gap, this method's works of separation did worse than predicting no change. They are those of ideal, clean faces, and can be many times the measured ones, above all on diamond, SiC and nitrides.", "warnings": ["Nothing tests how far the two crystals would react in time, or whether this interface could be grown. Other faces, endings or oxygen contents can give very different values."], "substrate": {"formula": "PtS2", "space_group": "P-3m1", "lattice_lengths_A": [3.556, 3.556, 5.094], "face": "(0001)", "cells_in_the_ending": 1, "outer_planes_before_relaxing": "S, Pt at 1.2 Å, S at 2.5 Å", "on_the_relaxed_bare_face": "each element's outermost atom lies at a depth of 0.0 Å for S and 1.2 Å for Pt", "hse06_gap_eV": 1.2, "r2scan_rvv10_gap_without_spin_orbit_coupling_eV": 0.73, "spin_orbit_coupling_included": true, "bare_ionisation_energy_eV": 5.98, "bare_electron_affinity_eV": 4.78}, "film": {"formula": "VIr3", "space_group": "Pm-3m", "lattice_lengths_A": [3.8, 3.8, 3.8], "face": "(111)", "cells_in_the_ending": 1, "outer_planes_before_relaxing": "VIr₃, VIr₃ at 2.2 Å", "on_the_relaxed_bare_face": "each element's outermost atom lies at a depth of 0.0 Å for Ir and 0.1 Å for V", "note": "The lattice lengths are the unstrained crystal's, and the bare levels the strained film's.", "bare_work_function_eV": 5.44}, "fit": "3 cells of VIr₃(111) on 7 of PtS₂(0001), with [11-2] along [5-4-10], in 76.7 Å² and 177 atoms; the film is strained by +1.1% and +1.1% in the plane and −0.2% along its normal", "values": {"electron_barrier_eV": 0.64, "hole_barrier_eV": 0.56, "work_of_separation_J_per_m2": 1.93, "shortest_distance_across_A": 2.27, "interface_dipole_eV": 0.02}, "standard_errors": {}, "definitions": {"electron_barrier_eV": "The substrate's conduction edge less the Fermi level.", "hole_barrier_eV": "The Fermi level less the substrate's valence edge.", "work_of_separation_J_per_m2": "The energy to part the interface into two relaxed slabs, with the film still strained.", "shortest_distance_across_A": "The shortest distance between an atom of the substrate and one of the film.", "interface_dipole_eV": "How far joining raises the film's levels against the substrate's, from where a common vacuum level puts them."}, "search": ["the learned potential PET-MAD, with D3's dispersion, relaxed 32 placings, and has a work of separation of 2.12 J/m² for this one", "PtS₂ ends, before relaxing and in one cell of its face, in S, Pt at 1.2 Å, S at 2.5 Å", "VIr₃ ends, before relaxing and in one cell of its face, in VIr₃, VIr₃ at 2.2 Å"], "other_endings": [], "bonding": "shortest distance across 2.27 Å (Ir–S, the film's atom first); contacts within 1.17 times their covalent radii and 0.7 Å of both atoms' shortest: Ir–S 11.7 per nm² at 2.27–2.61 Å, V–S 3.9 per nm² at 2.39 Å", "structure": {"cell_A": [[-1.778, 9.239, 0.0], [-7.112, -6.159, 0.0], [0.0, 0.0, 50.4]], "symbols": "S Pt S S Pt S S Pt S S Pt S S Pt S S Pt S S Pt S S Pt S S Pt S S Pt S S Pt S S Pt S S Pt S S Pt S S Pt S S Pt S S Pt S S Pt S S Pt S S Pt S S Pt S S Pt S S Pt S S Pt S S Pt S S Pt S S Pt S S Pt S S Pt S S Pt S S Pt S S Pt S S Pt S S Pt S S Pt S V Ir Ir Ir V Ir Ir Ir V Ir Ir Ir V Ir Ir Ir V Ir Ir Ir V Ir Ir Ir V Ir Ir Ir V Ir Ir Ir V Ir Ir Ir V Ir Ir Ir V Ir Ir Ir V Ir Ir Ir V Ir Ir Ir V Ir Ir Ir V Ir Ir Ir V Ir Ir Ir V Ir Ir Ir V Ir Ir Ir", "substrate_atoms": 105, "positions_from_the_learned_potential_A": [[-3.56, -2.06, 7.32], [-5.34, -3.09, 8.55], [-5.34, -1.03, 9.77], [-3.56, -2.05, 12.4], [-5.33, -3.08, 13.62], [-5.33, -1.03, 14.85], [-3.56, -2.05, 17.49], [-5.33, -3.08, 18.72], [-5.33, -1.03, 19.94], [-3.56, -2.05, 22.59], [-5.33, -3.08, 23.81], [-5.33, -1.03, 25.04], [-3.59, -1.99, 27.54], [-5.34, -3.06, 28.86], [-5.27, -1.03, 30.22], [-5.34, 1.02, 7.32], [-7.12, -0.01, 8.55], [-7.12, 2.05, 9.77], [-5.33, 1.03, 12.4], [-7.11, -0.0, 13.62], [-7.11, 2.05, 14.85], [-5.33, 1.03, 17.49], [-7.11, -0.0, 18.72], [-7.11, 2.05, 19.94], [-5.33, 1.03, 22.59], [-7.11, -0.0, 23.81], [-7.11, 2.05, 25.04], [-5.33, 1.02, 27.69], [-7.12, -0.02, 28.88], [-7.14, 1.99, 30.23], [-1.78, 1.02, 7.32], [-3.56, -0.01, 8.55], [-3.56, 2.05, 9.77], [-1.78, 1.03, 12.4], [-3.56, -0.0, 13.62], [-3.56, 2.05, 14.85], [-1.78, 1.03, 17.49], [-3.56, -0.0, 18.72], [-3.56, 2.05, 19.94], [-1.78, 1.03, 22.59], [-3.56, -0.0, 23.81], [-3.56, 2.05, 25.04], [-1.76, 1.03, 27.67], [-3.54, -0.01, 28.88], [-3.59, 2.1, 30.22], [-3.56, 4.1, 7.32], [-5.34, 3.07, 8.55], [-5.34, 5.13, 9.77], [-3.56, 4.11, 12.4], [-5.33, 3.08, 13.62], [-5.33, 5.13, 14.85], [-3.56, 4.11, 17.49], [-5.33, 3.08, 18.72], [-5.33, 5.13, 19.94], [-3.56, 4.11, 22.59], [-5.33, 3.08, 23.81], [-5.33, 5.13, 25.04], [-3.6, 4.04, 27.54], [-5.34, 3.09, 28.88], [-5.24, 5.19, 29.97], [-7.12, 4.1, 7.32], [-1.78, 9.23, 8.55], [-7.12, -4.11, 9.77], [-7.11, 4.11, 12.4], [0.0, 0.0, 13.62], [-7.11, -4.11, 14.85], [-7.11, 4.11, 17.49], [0.0, 0.0, 18.72], [-7.11, -4.11, 19.94], [-7.11, 4.11, 22.59], [0.0, 0.0, 23.81], [-7.11, -4.11, 25.04], [-7.13, 4.1, 27.67], [-8.87, 3.06, 28.86], [-7.12, -4.11, 30.38], [-7.12, -2.06, 7.32], [-1.78, 3.07, 8.55], [-1.78, 5.13, 9.77], [-7.11, -2.05, 12.4], [-1.78, 3.08, 13.62], [-1.78, 5.13, 14.85], [-7.11, -2.05, 17.49], [-1.78, 3.08, 18.72], [-1.78, 5.13, 19.94], [-7.11, -2.05, 22.59], [-1.78, 3.08, 23.81], [-1.78, 5.13, 25.04], [-7.11, -2.08, 27.67], [-1.8, 3.06, 28.86], [-1.88, 5.18, 29.97], [-1.78, 7.18, 7.32], [-3.56, 6.15, 8.55], [-1.78, -1.03, 9.77], [-1.78, 7.19, 12.4], [-3.56, 6.16, 13.62], [-1.78, -1.03, 14.85], [-1.78, 7.19, 17.49], [-3.56, 6.16, 18.72], [-1.78, -1.03, 19.94], [-1.78, 7.19, 22.59], [-3.56, 6.16, 23.81], [-1.78, -1.03, 25.04], [-1.7, 7.17, 27.54], [-3.55, 6.15, 28.65], [-1.77, -1.14, 29.97], [-2.37, -0.01, 43.02], [-5.96, -3.12, 43.08], [-1.45, 2.55, 43.08], [-6.83, -5.61, 43.08], [-7.12, -4.11, 41.05], [-3.57, -1.03, 40.96], [-0.89, -0.52, 40.96], [-2.67, 1.54, 40.96], [-2.96, 3.07, 38.72], [-1.19, 1.02, 38.77], [-3.85, 0.51, 38.77], [-7.42, -2.57, 38.77], [-2.37, -0.01, 36.67], [-5.93, -3.08, 36.58], [-1.49, 2.56, 36.59], [-6.82, -5.65, 36.58], [-7.11, -4.12, 34.37], [-3.56, -1.03, 34.36], [-0.91, -0.53, 34.41], [-2.68, 1.54, 34.4], [-2.98, 3.08, 32.34], [-1.15, 1.05, 32.3], [-3.84, 0.58, 32.23], [-7.4, -2.61, 32.3], [-5.93, 4.1, 43.02], [-2.4, 7.15, 43.08], [-3.23, -2.58, 43.08], [-3.27, 4.65, 43.08], [-3.57, 6.15, 41.05], [-7.12, 3.07, 40.96], [-4.45, 3.59, 40.96], [-4.45, -3.59, 40.96], [-4.74, -2.06, 38.72], [-4.75, 5.13, 38.77], [-5.63, -4.63, 38.77], [-2.08, -1.54, 38.77], [-5.93, 4.1, 36.67], [-2.37, 7.18, 36.59], [-3.26, -2.56, 36.59], [-3.27, 4.61, 36.59], [-3.55, 6.15, 34.31], [-7.12, 3.07, 34.39], [-4.45, 3.59, 34.36], [-4.43, -3.6, 34.41], [-4.74, -2.05, 32.34], [-4.79, 5.13, 32.2], [-5.67, -4.61, 32.29], [-2.05, -1.51, 32.21], [-7.71, -1.04, 43.02], [-4.18, 2.02, 43.08], [-6.78, 1.52, 43.08], [-5.05, -0.48, 43.08], [-5.35, 1.02, 41.05], [-1.79, 4.1, 40.96], [-6.22, -1.55, 40.96], [-8.01, 0.51, 40.96], [-8.3, 2.05, 38.72], [-6.53, -0.01, 38.77], [-2.08, 5.64, 38.77], [-5.64, 2.57, 38.77], [-7.71, -1.04, 36.67], [-4.16, 2.05, 36.58], [-6.82, 1.53, 36.59], [-5.04, -0.51, 36.59], [-5.33, 1.02, 34.32], [-1.79, 4.12, 34.41], [-6.22, -1.54, 34.4], [-8.0, 0.51, 34.36], [-8.3, 2.04, 32.34], [-6.46, -0.05, 32.23], [-2.06, 5.6, 32.2], [-5.7, 2.53, 32.23]], "relaxed_positions_A": [[-3.56, -2.06, 7.32], [-5.34, -3.09, 8.55], [-5.34, -1.03, 9.77], [-3.56, -2.05, 12.4], [-5.33, -3.08, 13.62], [-5.33, -1.03, 14.85], [-3.56, -2.05, 17.49], [-5.33, -3.08, 18.72], [-5.33, -1.03, 19.94], [-3.56, -2.05, 22.59], [-5.33, -3.08, 23.81], [-5.33, -1.03, 25.04], [-3.59, -1.94, 27.56], [-5.33, -3.07, 28.85], [-5.26, -1.06, 30.23], [-5.34, 1.02, 7.32], [-7.12, -0.01, 8.55], [-7.12, 2.05, 9.77], [-5.33, 1.03, 12.4], [-7.11, 0.0, 13.62], [-7.11, 2.05, 14.85], [-5.33, 1.03, 17.49], [-7.11, 0.0, 18.72], [-7.11, 2.05, 19.94], [-5.33, 1.03, 22.59], [-7.11, 0.0, 23.81], [-7.11, 2.05, 25.04], [-5.34, 1.03, 27.72], [-7.12, -0.03, 28.9], [-7.19, 2.01, 30.22], [-1.78, 1.02, 7.32], [-3.56, -0.01, 8.55], [-3.56, 2.05, 9.77], [-1.78, 1.03, 12.4], [-3.56, 0.0, 13.62], [-3.56, 2.05, 14.85], [-1.78, 1.03, 17.49], [-3.56, 0.0, 18.72], [-3.56, 2.05, 19.94], [-1.78, 1.03, 22.59], [-3.56, 0.0, 23.81], [-3.56, 2.05, 25.04], [-1.78, 1.06, 27.66], [-3.54, 0.01, 28.9], [-3.55, 2.15, 30.22], [-3.56, 4.1, 7.32], [-5.34, 3.07, 8.55], [-5.34, 5.13, 9.77], [-3.56, 4.11, 12.4], [-5.33, 3.08, 13.62], [-5.33, 5.13, 14.85], [-3.56, 4.11, 17.49], [-5.33, 3.08, 18.72], [-5.33, 5.13, 19.94], [-3.56, 4.11, 22.59], [-5.33, 3.08, 23.81], [-5.33, 5.13, 25.04], [-3.64, 4.02, 27.56], [-5.36, 3.1, 28.9], [-5.25, 5.19, 29.98], [-7.12, 4.1, 7.32], [-1.78, 9.23, 8.55], [-7.12, -4.11, 9.77], [-7.11, 4.11, 12.4], [0.0, 0.0, 13.62], [-7.11, -4.11, 14.85], [-7.11, 4.11, 17.49], [0.0, 0.0, 18.72], [-7.11, -4.11, 19.94], [-7.11, 4.11, 22.59], [0.0, 0.0, 23.81], [-7.11, -4.11, 25.04], [-7.15, 4.1, 27.66], [-8.89, 3.07, 28.85], [-7.13, -4.1, 30.38], [-7.12, -2.06, 7.32], [-1.78, 3.07, 8.55], [-1.78, 5.13, 9.77], [-7.11, -2.05, 12.4], [-1.78, 3.08, 13.62], [-1.78, 5.13, 14.85], [-7.11, -2.05, 17.49], [-1.78, 3.08, 18.72], [-1.78, 5.13, 19.94], [-7.11, -2.05, 22.59], [-1.78, 3.08, 23.81], [-1.78, 5.13, 25.04], [-7.08, -2.08, 27.66], [-1.8, 3.08, 28.85], [-1.87, 5.18, 29.98], [-1.78, 7.18, 7.32], [-3.56, 6.15, 8.55], [-1.78, -1.03, 9.77], [-1.78, 7.19, 12.4], [-3.56, 6.16, 13.62], [-1.78, -1.03, 14.85], [-1.78, 7.19, 17.49], [-3.56, 6.16, 18.72], [-1.78, -1.03, 19.94], [-1.78, 7.19, 22.59], [-3.56, 6.16, 23.81], [-1.78, -1.03, 25.04], [-1.66, 7.15, 27.56], [-3.56, 6.16, 28.67], [-1.77, -1.13, 29.98], [-2.36, -0.02, 43.03], [-5.95, -3.12, 43.09], [-1.44, 2.54, 43.09], [-6.82, -5.62, 43.09], [-7.11, -4.12, 41.06], [-3.56, -1.04, 40.97], [-0.88, -0.53, 40.97], [-2.66, 1.53, 40.97], [-2.95, 3.07, 38.72], [-1.18, 1.01, 38.78], [-3.84, 0.5, 38.78], [-7.4, -2.57, 38.78], [-2.36, -0.01, 36.68], [-5.92, -3.08, 36.6], [-1.48, 2.56, 36.6], [-6.81, -5.66, 36.6], [-7.12, -4.11, 34.36], [-3.56, -1.04, 34.37], [-0.88, -0.53, 34.42], [-2.67, 1.55, 34.41], [-2.98, 3.06, 32.35], [-1.16, 1.06, 32.31], [-3.85, 0.57, 32.27], [-7.39, -2.62, 32.31], [-5.92, 4.09, 43.03], [-2.39, 7.14, 43.09], [-3.21, -2.59, 43.09], [-3.26, 4.65, 43.09], [-3.56, 6.15, 41.06], [-7.11, 3.07, 40.97], [-4.44, 3.58, 40.97], [-4.44, -3.6, 40.97], [-4.73, -2.06, 38.72], [-4.74, 5.12, 38.78], [-5.62, -4.63, 38.78], [-2.07, -1.54, 38.78], [-5.93, 4.1, 36.68], [-2.36, 7.17, 36.58], [-3.25, -2.57, 36.58], [-3.27, 4.61, 36.59], [-3.56, 6.15, 34.31], [-7.12, 3.06, 34.41], [-4.44, 3.58, 34.37], [-4.45, -3.59, 34.43], [-4.74, -2.05, 32.35], [-4.79, 5.14, 32.21], [-5.68, -4.62, 32.31], [-2.05, -1.52, 32.21], [-7.7, -1.04, 43.03], [-4.17, 2.01, 43.09], [-6.77, 1.52, 43.09], [-5.04, -0.49, 43.09], [-5.33, 1.01, 41.06], [-1.78, 4.09, 40.97], [-6.21, -1.55, 40.97], [-7.99, 0.51, 40.97], [-8.29, 2.04, 38.72], [-6.52, -0.01, 38.78], [-2.06, 5.63, 38.78], [-5.63, 2.56, 38.78], [-7.71, -1.04, 36.68], [-4.15, 2.04, 36.59], [-6.81, 1.53, 36.59], [-5.03, -0.52, 36.59], [-5.34, 1.02, 34.33], [-1.8, 4.1, 34.42], [-6.21, -1.55, 34.41], [-8.01, 0.51, 34.37], [-8.29, 2.04, 32.34], [-6.46, -0.05, 32.27], [-2.07, 5.6, 32.21], [-5.69, 2.53, 32.26]], "largest_force_eV_per_A": 0.022}, "run_times": ["structure search with the learned potential PET-MAD and D3 (177 atoms): 478 s on 16 vCPUs (AMD EPYC).", "r²SCAN+rVV10 potentials and edges of a bulk crystal in our DFT code (3 atoms): 4 s on 16 vCPUs (AMD EPYC).", "HSE06 band edges of a bulk crystal in our DFT code (3 atoms): 6 s on 16 vCPUs (Intel Xeon).", "r²SCAN+rVV10 relaxation of a slab in our DFT code, 3 runs (72 to 177 atoms): 23 to 479 s each on 16 vCPUs (AMD EPYC, Intel Xeon).", "r²SCAN+rVV10 single point of a slab in our DFT code (177 atoms): 328 s on 60 vCPUs (Intel Xeon).", "r²SCAN+rVV10 single point of a slab in our DFT code, 2 runs (72 to 105 atoms): 65 to 102 s each on 16 vCPUs (AMD EPYC, Intel Xeon)."]}